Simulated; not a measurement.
{"formula": "LaAu3In7", "space_group": "R-3c", "property": "plasma frequency and Fermi velocity", "method": {"name": "r²SCAN", "program": "The DFT code and BoltzTraP2 26.3.1", "known_error": "In our tests on 28 metals, its plasma frequencies missed the measured ones by 13% in the median and were mostly too high, most of all in the magnets Fe and FeSn, at 1.7 and 2.6 times the measured."}, "notes": ["BoltzTraP2 interpolated the bands from 344 irreducible k-points. The sums over the Fermi surface are at 300 K, without spin–orbit coupling. The plasma frequency is Drude's, unscreened. All electrons are taken to have one mean free path λ, which isn't calculated. Correlations that make electrons heavier are left out."], "structure": {"cell": {"a": 8.868, "c": 22.636}, "sites": [["La", "6b", 0, 0, 0], ["Au", "18e", 0.3181, 0, 0.25], ["In", "6a", 0, 0, 0.25], ["In", "36f", 0.0133, 0.2132, 0.1349]], "relaxed_in": "r²SCAN", "starting_structure": "a guess, made by putting other elements into a known structure and scaling its cell"}, "values": {"plasma_frequency_eV": 3.43, "rms_fermi_velocity_1e5_m_per_s": 6.86, "resistivity_times_mean_free_path_1e-16_ohm_m2": 30.3, "lowest_plasma_frequency_eV": 2.12, "highest_plasma_frequency_eV": 3.93, "resistivity_times_mean_free_path_along_best_axis_1e-16_ohm_m2": 23.8, "resistivity_times_mean_free_path_along_worst_axis_1e-16_ohm_m2": 65.8}, "ground_state": {"method": "r²SCAN", "program": "dft", "energy_above_hull_meV_per_atom": 12, "magnetic_order": "none"}, "notes_on_the_results": {"notes": ["The plasma frequency is 3.93 eV in the ab plane and 2.12 along c, with a root mean square of 3.43. On their own k-mesh, these sums have 0.22 states per eV and atom at the Fermi level.", "The resistivity times λ is 23.8 × 10⁻¹⁶ Ω m² in the ab plane and 65.8 along c, with a harmonic mean of 30.3."]}, "run_times": {"this_property": ["r²SCAN single point with band energies, 7 runs (22 atoms, 108 k-points): from 26 s (bands at 24 k-points) to 3.5 min (bands at 320 k-points) on 16 vCPUs (Intel Xeon), summing to 13 min.", "BoltzTraP2, band interpolation and Boltzmann transport, 4 runs (22 atoms): from 3 s (7 bands, 49 irreducible k-points) to 6 s (8 bands, 344 irreducible k-points) on 4 vCPUs (Intel Xeon), summing to 20 s.", "Together these used 3.4 vCPU-hours."]}}